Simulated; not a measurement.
{"series": "Adsorption of the hydrides of Si, P, S and Cl on fluorinated wurtzite ZnO(0001), with 5.6 bridging F per nm²", "what_changes": "the element", "about": "These values are gathered from the members' own records, and the series may have further members that aren't given here. A pair of members is compared in the methods that have both. The methods disagree on it if two put it in opposite orders, each by more than any stated margin, and it's otherwise too close to tell if one is within that margin. Signs are counted likewise. A percentage is null where the mean size is within the margin. Agreement between methods doesn't show that they're right.", "quantities": [{"quantity": "adsorption energy, in eV", "methods_and_checks": ["Plane-wave PAW DFT, with one adsorbate in a periodic slab's cell. A learned potential proposed the poses, r²SCAN+rVV10 relaxed the best, and the other functionals took its lowest structure, which they relaxed again on metals and left as it was elsewhere, so another form may be lower in them. Each value is for the lowest structure found in which the adsorbate stays whole, counted from the clean slab and the free adsorbate, and is negative for binding. A member that reacted in every start, or in effect in its lowest structure, is missing. Reactions weren't searched for and no barrier was calculated, so a member with no remark on a lower product may be only metastable too. Members can also differ in their cell, as each one's coverage shows, and unlike surfaces in their slab's thickness and in how fully they're ended."], "members": [{"member": "SiH4", "note": "0.9 per nm²; Si bonded to the surface's F at 1.71 Å, with 1 Zn–F bond of the slab opened; its class is unchecked against measurements", "r²SCAN+rVV10": -0.51, "rev-vdW-DF2": -0.23, "RPBE-D3": -0.26, "HSE06-D3": -0.53, "ωB97M-V": -0.31}, {"member": "PH3", "note": "0.9 per nm²; P bonded to the surface's Zn at 2.38 Å, with 1 Zn–F bond of the slab opened; its class is unchecked against measurements", "r²SCAN+rVV10": -0.91, "rev-vdW-DF2": -0.83, "RPBE-D3": -0.9, "HSE06-D3": -0.94, "ωB97M-V": -0.81}, {"member": "H2S", "note": "0.9 per nm²; S bonded to the surface's Zn at 2.46 Å, hydrogen-bonded; the search also met a lower product of a reaction, at -1.06 eV in r²SCAN+rVV10; its class is unchecked against measurements", "r²SCAN+rVV10": -0.82, "rev-vdW-DF2": -0.74, "RPBE-D3": -0.84, "HSE06-D3": -0.81, "ωB97M-V": -0.74}], "agreement": {"margin": 0.05, "all methods": {"on_each_member's_sign": {"agree": 3, "disagree": 0}, "on_each_pair's_order": {"agree": 3, "disagree": 0}}, "rev-vdW-DF2 against r²SCAN+rVV10": {"on_each_member's_sign": {"agree": 3, "disagree": 0}, "on_each_pair's_order": {"agree": 3, "disagree": 0}, "mean_difference": 0.147, "mean_absolute_difference_as_percent_of_the_mean_size": 19.6, "mean_absolute_difference_in_changes_between_members_as_percent_of_their_mean_size": 50.0}, "RPBE-D3 against r²SCAN+rVV10": {"on_each_member's_sign": {"agree": 3, "disagree": 0}, "on_each_pair's_order": {"agree": 3, "disagree": 0}, "mean_difference": 0.08, "mean_absolute_difference_as_percent_of_the_mean_size": 12.5, "mean_absolute_difference_in_changes_between_members_as_percent_of_their_mean_size": 67.5}, "HSE06-D3 against r²SCAN+rVV10": {"on_each_member's_sign": {"agree": 3, "disagree": 0}, "on_each_pair's_order": {"agree": 3, "disagree": 0}, "mean_difference": -0.0133, "mean_absolute_difference_as_percent_of_the_mean_size": 2.7, "mean_absolute_difference_in_changes_between_members_as_percent_of_their_mean_size": 10.0}, "ωB97M-V against r²SCAN+rVV10": {"on_each_member's_sign": {"agree": 3, "disagree": 0}, "on_each_pair's_order": {"agree": 3, "disagree": 0}, "mean_difference": 0.127, "mean_absolute_difference_as_percent_of_the_mean_size": 17.0, "mean_absolute_difference_in_changes_between_members_as_percent_of_their_mean_size": 30.0}}}]}